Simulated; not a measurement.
{"formula": "Ba3InSb3", "space_group": "Pnma", "property": "orbital make-up of the electronic states", "method": {"name": "r²SCAN+rVV10, with Löwdin's projections of the states", "program": "our DFT code", "known_error": "In our tests on 61 crystals, our DFT code and VASP agreed within 0.05 eV on a centre and 1 point on a share nine times in ten, but another choice of orbitals often changes a share by 10 to 60% of itself, and typically moves a centre by 0.1 eV, or by 0.3 for an early metal's d and 0.7 for a metal's p."}, "notes": ["Our DFT code projects the states on free atoms' orbitals, made orthogonal by Löwdin's method, and our own script averages over energy, so counts and shares are approximate.", "A shell's centre is the mean energy of the middle 80% of its filled states, over all its element's atoms, and its marks are the means around their 10% and 90% points. Its count includes its share of the bonds, so a formally empty shell has one too.", "Energies are from the valence-band top, and states are counted down to −17 eV. A shell may have gaps between its marks, so its centre is a mean and needn't be a level. Weight in a distant band can pull a mark far out, and the centre too.", "The shares of the highest filled and the lowest empty state are means over any states that are degenerate with them. Those within 0.3 eV can differ, since a flatter band nearby can outweigh that state.", "The rest of the states lies in shells that aren't named, such as most elements' outer s, or in no orbital, as between the atoms. Most metals' empty p shells aren't projected on, so their neighbours' counts and shares take in part of that weight.", "The empty d shell of Ba is projected on for the shares, and not for the counts.", "The d shell of Ba is wide enough to take in part of the neighbours' states, so its weight in the filled states can be too high.", "These states are calculated without spin–orbit coupling, which would split Ba 5p, In 5p and Sb 5p, and could mix or swap the make-up of the band edges.", "The remaining notes are on the crystal's structure and ground state.", "The ground state's band edges weren't searched for again with spin–orbit coupling, so its gap with that may be too wide. The ground state's two gaps alone don't show whether spin–orbit coupling has inverted the bands.", "With spin–orbit coupling a gap in r²SCAN+rVV10 is usually too narrow, unless the bands are inverted, so it needn't be nearer the real one than the gap without."], "caution": "The crystal's structure or ground state is in some doubt; see the notes after the results.", "values": {"filled_shells": {"Ba 5p": {"electrons_per_atom": 6.0, "centre_eV": -13.6, "lower_mark_eV": -13.9, "upper_mark_eV": -13.2}, "In 5s": {"electrons_per_atom": 1.2, "centre_eV": -5.88, "lower_mark_eV": -9.3, "upper_mark_eV": -4.4}, "In 5p": {"electrons_per_atom": 2.1, "centre_eV": null, "lower_mark_eV": null, "upper_mark_eV": -1.5}, "Sb 5s": {"electrons_per_atom": 1.7, "centre_eV": -8.47, "lower_mark_eV": -9.5, "upper_mark_eV": -6.3}, "Sb 5p": {"electrons_per_atom": 4.5, "centre_eV": -1.44, "lower_mark_eV": -3.5, "upper_mark_eV": -0.6}}, "shares_within_0.3_eV_of_the_valence_band_top_percent": {"Sb 5p": 82, "Ba 5d": 13, "In 5p": 1, "the rest": 4}, "shares_within_0.3_eV_of_the_conduction_band_bottom_percent": {"Ba 5d": 27, "Sb 5p": 21, "In 5s": 19, "In 5p": 16, "Sb 5s": 7, "the rest": 10}, "shares_of_the_highest_filled_state_percent": {"Sb 5p": 86, "Ba 5d": 10, "the rest": 3}, "shares_of_the_lowest_empty_state_percent": {"In 5s": 32, "Sb 5p": 22, "Ba 5d": 15, "In 5p": 10, "Sb 5s": 7, "the rest": 14}}, "structure": {"cell": {"a": 14.439, "b": 4.921, "c": 15.364}, "sites": [["Ba", "4c", 0.069, 0.25, 0.1106], ["Ba", "4c", 0.2741, 0.25, 0.2863], ["Ba", "4c", 0.3578, 0.25, 0.9941], ["In", "4c", 0.0638, 0.25, 0.7021], ["Sb", "4c", 0.0376, 0.25, 0.3488], ["Sb", "4c", 0.102, 0.25, 0.8873], ["Sb", "4c", 0.2449, 0.25, 0.6197]], "relaxed_in": "r²SCAN+rVV10", "starting_structure": "a guess, made by putting other elements into another crystal's structure, and relaxing or resizing it with learned potentials"}, "ground_state": {"method": "r²SCAN+rVV10", "program": "our DFT code", "energy_above_hull_meV_per_atom": 0, "magnetic_order": "none"}, "notes_on_the_results": {"notes": ["Part of In 5p lies far down, among the s bands, which pull its lower mark down to −9.4 eV, and can pull its centre too, which comes out at −3.64 eV, so neither is given as a value.", "The highest energy at which Ba 5p holds most of the states is −13.22 eV, and the next band begins 3.55 eV above that.", "The remaining notes are on the crystal's structure and ground state.", "In r²SCAN+rVV10, a gap as narrow as this crystal's is often half the real one, or less."]}, "run_times": {"this_property": ["Our DFT code, r²SCAN+rVV10 single point with density of states, 2 runs (28 atoms, 54 k-points, 176-point k-mesh for the density of states): 2.3 to 2.8 min each on 16 vCPUs (AMD EPYC).", "Of these, the runs added for the analysis of the shells (methods run: r²SCAN+rVV10) used 37 vCPU-minutes.", "Of these, the runs added for the analysis of the band edges (methods run: r²SCAN+rVV10) used 44 vCPU-minutes.", "A calculation may also rest on runs that weren't added for it."]}}